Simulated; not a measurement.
{"series": "Pairs of Sb on a site of Si with a defect between the sites in silicon, at the charge +2", "what_changes": "the partner", "about": "These values are gathered from the members' own records, and the series may have further members that aren't given here. A pair of members is compared in the methods that have both. The methods disagree on it if two put it in opposite orders, each by more than any stated margin, and it's otherwise too close to tell if one is within that margin. Signs are counted likewise. A percentage is null where the mean size is within the margin. Agreement between methods doesn't show that they're right.", "quantities": [{"quantity": "the relaxation volume with the Fermi level tied to the conduction band's edge, in Å³", "methods_and_checks": ["Plane-wave PAW DFT, from supercells' stresses, with each method on its own lattice. Against measurements, and as a share of their mean size, HSE06 missed the volumes of 12 dopants in Si, Ge, GaAs and diamond by 20% on average, the pressure shifts of 16 levels in Si, Ge, GaAs and InP by 19%, and the traceless dipoles of 6 defects in Si and diamond by 26%, with every clear sign right. Most of those levels' shifts are largely the band's own. No other host was checked, and so no oxide or nitride."], "members": [{"member": "an interstitial F", "note": "In the search this pair lay above its separated parts at every Fermi level, so it isn't bound, and would last only while they can't move.", "HSE06": 19.9, "DD-r²SCAN": 20.0, "r²SCAN": 20.2}, {"member": "an interstitial H", "note": "In the search this pair lay above its separated parts at every Fermi level, so it isn't bound, and would last only while they can't move.", "HSE06": 15.3, "DD-r²SCAN": 15.6, "r²SCAN": 15.8}, {"member": "an interstitial N", "HSE06": 12.9, "DD-r²SCAN": 13.3, "r²SCAN": 13.4}], "agreement": {"margin": 0.7, "all methods": {"on_each_member's_sign": {"agree": 3, "disagree": 0}, "on_each_pair's_order": {"agree": 3, "disagree": 0}}, "DD-r²SCAN against HSE06": {"on_each_member's_sign": {"agree": 3, "disagree": 0}, "on_each_pair's_order": {"agree": 3, "disagree": 0}, "mean_difference": 0.267, "mean_absolute_difference_as_percent_of_the_mean_size": 1.7, "mean_absolute_difference_in_changes_between_members_as_percent_of_their_mean_size": 4.3}, "r²SCAN against HSE06": {"on_each_member's_sign": {"agree": 3, "disagree": 0}, "on_each_pair's_order": {"agree": 3, "disagree": 0}, "mean_difference": 0.433, "mean_absolute_difference_as_percent_of_the_mean_size": 2.7, "mean_absolute_difference_in_changes_between_members_as_percent_of_their_mean_size": 2.9}}}]}